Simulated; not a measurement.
{"formula": "CdInSbSe", "space_group": "R3m", "property": "lattice thermal conductivity", "of": {"temperature_K": 300}, "method": {"name": "the phonons' Boltzmann equation with three-phonon, four-phonon and isotope scattering, and wave-like tunnelling between branches, on forces from r²SCAN+rVV10", "program": "The DFT code, phono3py 4.13 and FourPhonon 1.3, with our own scripts for the force constants", "known_error": "In our test of r²SCAN near 300 K on 44 crystals that are bonded in three dimensions, it lay typically 13% above single crystals' measured values and 50% above polycrystals', and one in ten was off by a factor of 2."}, "notes": ["The crystal is taken as perfectly ordered, and any mixing of its elements on one kind of site, as in a solid solution, would usually lower the conductivity, and greatly if their masses differ widely.", "The conductivity is a mean over directions, for the perfect lattice as it is at 0 K, whether or not that survives to this temperature.", "The force constants were fitted to the forces in 150 randomly displaced supercells, without the long-range forces of Born charges, for which the crystal's gap in r²SCAN+rVV10 is too narrow.", "The strongest bonds set the cubic forces' share, which says little of a loosely held atom.", "The carriers' medians are weighted by the heat that each mode carries, and that of the free path needn't be the product of the other two. These medians follow whichever modes still carry the heat, so more scattering can raise them.", "Branches are counted from the lowest at each wavevector.", "The phonons' mesh has 3,249 wavevectors, and a listed mode's share of the heat is that of all its equivalent wavevectors together. The modes nearest Γ also stand for the longer waves that the mesh misses, so their shares, and those of the lowest frequencies, depend on the mesh. The four-phonon rates are sampled at random, so the lifetime and share of a mode that is scattered mostly that way can be far off.", "Tunnelling between branches is in the conductivity, and is left out of the shares of the heat and of the medians.", "The grains' walls are taken to scatter every phonon. The values by axis within one grain have the bulk crystal's tunnelling.", "Wavevectors q are in the reciprocal axes of the conventional cell.", "The values leave out spin–orbit coupling.", "The remaining notes are on the crystal's structure and ground state.", "With spin–orbit coupling a gap in r²SCAN+rVV10 is usually too narrow, so it needn't be nearer the real one than the gap without."], "caution": "The crystal's structure or ground state is in some doubt; see the notes after the results.", "values": {"conductivity_W_per_m_K": 6.0, "conductivity_by_axis_W_per_m_K": {"a": 6.1, "b": 6.1, "c": 5.7}, "isotopically_pure_conductivity_W_per_m_K": 6.1, "conductivity_in_100_nm_grains_W_per_m_K": 2.9, "conductivity_by_axis_within_one_100_nm_grain_W_per_m_K": {"a": 3.1, "b": 3.1, "c": 2.6}, "frequency_below_which_heat_is_carried_in_100_nm_grains_cm-1": {"50%": 38, "90%": 79}, "percent_of_heat_by_the_lowest_three_branches_in_100_nm_grains": 62, "lattice_thermal_diffusivity_mm2_per_s": 4.8, "isochoric_heat_capacity_MJ_per_m3_K": 1.26, "heat_carriers": {"median_free_path_nm": 120, "median_speed_km_per_s": 1.8, "median_lifetime_ps": 64, "percent_of_heat_capacity_that_carries_half_the_heat": 1.1}, "frequency_below_which_heat_is_carried_cm-1": {"50%": 28, "90%": 59}, "percent_of_heat_by_frequency_cm-1": {"0 to 10": 13, "10 to 20": 21, "20 to 30": 21, "30 to 40": 19, "40 to 50": 10, "50 to 60": 7, "60 to 70": 3, "70 to 80": 2, "over 80": 5}, "percent_of_heat_by_branch": {"1": 28, "2": 31, "3": 16, "4": 6, "5": 15, "6": 2, "7 to 12": 1}, "modes_that_carry_the_most_heat": [{"branch": 2, "at": "q = (1/19, 0, 0)", "equivalent_wavevectors": 6, "frequency_cm-1": 9, "speed_km_per_s": 1.9, "lifetime_ps": 980, "percent_of_heat": 6.2}, {"branch": 3, "at": "q = (1/19, 0, 0)", "equivalent_wavevectors": 6, "frequency_cm-1": 17, "speed_km_per_s": 3.7, "lifetime_ps": 160, "percent_of_heat": 3.7}, {"branch": 1, "at": "q = (1/19, 0, 0)", "equivalent_wavevectors": 6, "frequency_cm-1": 7, "speed_km_per_s": 1.8, "lifetime_ps": 640, "percent_of_heat": 3.4}, {"branch": 3, "at": "q = (0, 0, 1/3)", "equivalent_wavevectors": 2, "frequency_cm-1": 19, "speed_km_per_s": 3.6, "lifetime_ps": 220, "percent_of_heat": 2.2}, {"branch": 1, "at": "q = (1/19, 0, 1/3)", "equivalent_wavevectors": 6, "frequency_cm-1": 13, "speed_km_per_s": 1.9, "lifetime_ps": 300, "percent_of_heat": 1.9}, {"branch": 2, "at": "q = (0, 1/19, 1/3)", "equivalent_wavevectors": 6, "frequency_cm-1": 13, "speed_km_per_s": 2.0, "lifetime_ps": 280, "percent_of_heat": 1.9}, {"branch": 2, "at": "q = (1/19, 0, 1/3)", "equivalent_wavevectors": 6, "frequency_cm-1": 14, "speed_km_per_s": 1.9, "lifetime_ps": 280, "percent_of_heat": 1.7}, {"branch": 3, "at": "q = (1/19, 0, 1/3)", "equivalent_wavevectors": 6, "frequency_cm-1": 23, "speed_km_per_s": 3.4, "lifetime_ps": 90, "percent_of_heat": 1.7}], "heat_capacity_weighted_anharmonic_linewidth_percent_of_frequency": 2.3, "cubic_forces_at_classical_thermal_displacements_percent_of_harmonic": 21, "four_phonon_percent_of_heat_carrying_phonons_scattering": 25, "tunnelling_percent_of_conductivity": 1}, "structure": {"cell": {"a": 4.493, "c": 21.742}, "sites": [["Cd", "3a", 0, 0, 0], ["In", "3a", 0, 0, 0.506], ["Sb", "3a", 0, 0, 0.1282], ["Se", "3a", 0, 0, 0.6278]], "relaxed_in": "r²SCAN+rVV10", "starting_structure": "a guess, made by putting other elements into a structure that a learned potential had relaxed, and scaling its cell"}, "ground_state": {"method": "r²SCAN+rVV10", "program": "dft", "energy_above_hull_meV_per_atom": 35, "magnetic_order": "none"}, "notes_on_the_results": {"notes": ["The conductivity would be 40% higher without four-phonon scattering, and 1% lower in the relaxation-time approximation.", "Our own correction for the longest sound waves, which phono3py's mesh samples poorly, gives 11% of the conductivity.", "By the fitted force constants, the lowest optical mode at Γ is 31 cm⁻¹, moving the atoms mostly perpendicular to c, with 38% of its kinetic energy on Cd, 22% on In, 22% on Sb and 18% on Se; and the lowest mode of the waves that double the cell, at q = (0, 0, 3/2), is 25 cm⁻¹, moving the atoms mostly perpendicular to c, with 41% of its kinetic energy on In, 40% on Sb and 12% on Cd. Under 40 cm⁻¹ the fit can be off by tens of cm⁻¹, and can hide a weak instability.", "A separate calculation of its harmonic spectrum, by frozen waves, found no imaginary mode at its own wavevectors.", "The remaining notes are on the crystal's structure and ground state.", "In r²SCAN+rVV10, a gap as narrow as this crystal's is often half the real one, or less."]}, "run_times": {"this_property": ["Drawing of randomly displaced supercells: 1 s on 4 vCPUs (AMD EPYC).", "r²SCAN+rVV10 single point, 154 runs: from 7 s (16 atoms, 36 k-points) to 74 s (32 atoms, 60 k-points) on 16 vCPUs (AMD EPYC), summing to 58 min.", "phono3py and FourPhonon, phonon Boltzmann transport with three-phonon scattering and randomly sampled four-phonon processes, after a fit of force constants to given forces (4 atoms, 3,249 three-phonon q-points): 2.1 min on 16 vCPUs (AMD EPYC).", "Together these used 16 vCPU-hours."]}}